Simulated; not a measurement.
{"series": "Pairs of C on a site of O with a defect on a site of O in α-Al2O3, at the charge 0", "what_changes": "the partner", "about": "These values are gathered from the members' own records, and the series may have further members that aren't given here. A pair of members is compared in the methods that have both. The methods disagree on it if two put it in opposite orders, each by more than any stated margin, and it's otherwise too close to tell if one is within that margin. Signs are counted likewise. A percentage is null where the mean size is within the margin. Agreement between methods doesn't show that they're right.", "quantities": [{"quantity": "the relaxation volume, in Å³", "methods_and_checks": ["Plane-wave PAW DFT, from supercells' stresses, with each method on its own lattice. Against measurements, and as a share of their mean size, HSE06 missed the volumes of 12 dopants in Si, Ge, GaAs and diamond by 20% on average, the pressure shifts of 16 levels in Si, Ge, GaAs and InP by 19%, and the traceless dipoles of 6 defects in Si and diamond by 26%, with every clear sign right. Most of those levels' shifts are largely the band's own. No other host was checked, and so no oxide or nitride."], "members": [{"member": "C on a site of O", "HSE06": 8.9, "DD-r²SCAN": 8.8, "r²SCAN": 8.9}, {"member": "Cl on a site of O", "HSE06": 17.5, "DD-r²SCAN": 17.3, "r²SCAN": 17.7}, {"member": "F on a site of O", "HSE06": 7.7, "DD-r²SCAN": 7.5, "r²SCAN": 7.7}, {"member": "N on a site of O", "HSE06": 6.6, "DD-r²SCAN": 6.5, "r²SCAN": 6.6}, {"member": "a vacancy of O", "HSE06": 8.2, "DD-r²SCAN": 8.0, "r²SCAN": 8.1}], "agreement": {"margin": 0.7, "all methods": {"on_each_member's_sign": {"agree": 5, "disagree": 0}, "on_each_pair's_order": {"agree": 8, "disagree": 0, "too_close_to_tell": 2}}, "DD-r²SCAN against HSE06": {"on_each_member's_sign": {"agree": 5, "disagree": 0}, "on_each_pair's_order": {"agree": 8, "disagree": 0, "too_close_to_tell": 2}, "mean_difference": -0.16, "mean_absolute_difference_as_percent_of_the_mean_size": 1.6, "mean_absolute_difference_in_changes_between_members_as_percent_of_their_mean_size": 1.3}, "r²SCAN against HSE06": {"on_each_member's_sign": {"agree": 5, "disagree": 0}, "on_each_pair's_order": {"agree": 8, "disagree": 0, "too_close_to_tell": 2}, "mean_difference": 0.02, "mean_absolute_difference_as_percent_of_the_mean_size": 0.6, "mean_absolute_difference_in_changes_between_members_as_percent_of_their_mean_size": 2.6}}}]}